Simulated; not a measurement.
{"formula": "FrZnF4", "space_group": "I4/mcm", "property": "Bader charges", "method": {"name": "r²SCAN, with Bader's analysis of the density", "program": "our DFT code", "known_error": "In our tests on over 100 crystals, our DFT code's and VASP's mean charges of an element differed by 0.01 e in the median, and by about 0.3 e at most, in perchlorates, where our DFT code's match a calculation with all the electrons."}, "notes": ["A Bader charge is not an oxidation state: in a salt it's usually smaller, and in an alloy it also counts how the atoms share the space.", "Our own script averages the atoms' charges, and gives any maximum of the density on a bond between two like atoms of a non-metal or metalloid to those atoms.", "The values leave out spin–orbit coupling.", "The remaining notes are on the crystal's structure and ground state.", "Nearly all the compounds of Fr from which the hull is built are copies of like elements' compounds, so a missing competing phase is likelier than usual.", "r²SCAN can choose the wrong magnetic order, or give one to a crystal that really has none."], "caution": "The crystal's structure or ground state is in some doubt; see the notes after the results.", "values": {"mean_charges_e": {"Fr": 0.96, "Zn": 1.74, "F": -0.67}, "mean_basin_volumes_Å3": {"Fr": 36.4, "Zn": 7.5, "F": 14.5}}, "structure": {"cell": {"a": 5.698, "c": 12.566}, "sites": [["Fr", "4a", 0, 0, 0.25], ["Zn", "4d", 0, 0.5, 0], ["F", "8g", 0, 0.5, 0.1459], ["F", "8h", 0.2347, 0.7347, 0]], "relaxed_in": "r²SCAN", "starting_structure": "a guess, made by putting other elements into another crystal's structure, with its cell estimated from like compounds, by learned potentials and a fit to DFT's volumes"}, "ground_state": {"method": "r²SCAN", "program": "our DFT code", "energy_above_hull_meV_per_atom": 0, "magnetic_order": "antiferromagnetic"}, "notes_on_the_results": {"notes": ["The remaining notes are on the crystal's structure and ground state.", "The crystal's relaxation began in space group C2/c with 12 atoms in the primitive cell, and ended within 0.03 Å of the higher symmetry of space group I4/mcm.", "Where a spin is spread over several atoms, as here, the gap in r²SCAN was typically about half of HSE06's in our tests."]}, "run_times": {"this_property": ["Our DFT code, r²SCAN single point with Bader charges (24 atoms, 100 k-points, spin-polarised): 21 s on 16 vCPUs (AMD EPYC)."]}}